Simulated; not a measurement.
{"formula": "Sr2PdBr", "space_group": "P2_1/m", "property": "plasma frequency and Fermi velocity", "method": {"name": "r²SCAN+rVV10", "program": "The DFT code and BoltzTraP2 26.3.1", "known_error": "In our tests on 28 metals, its plasma frequencies missed the measured ones by 13% in the median and were mostly too high, most of all in the magnets Fe and FeSn, at 1.7 and 2.6 times the measured."}, "notes": ["BoltzTraP2 interpolated the bands from 637 irreducible k-points. The sums over the Fermi surface are at 300 K, without spin–orbit coupling. The plasma frequency is Drude's, unscreened. All electrons are taken to have one mean free path λ, which isn't calculated. Correlations that make electrons heavier are left out."], "structure": {"cell": {"a": 6.247, "b": 4.433, "c": 8.903, "beta": 100.54}, "sites": [["Sr", "2e", 0.1798, 0.25, 0.1444], ["Sr", "2e", 0.298, 0.25, 0.7143], ["Pd", "2e", 0.6432, 0.25, 0.0437], ["Br", "2e", 0.7656, 0.25, 0.5681]], "relaxed_in": "r²SCAN+rVV10", "starting_structure": "a guess, made by putting other elements into another crystal's structure, and relaxing or resizing it with learned potentials"}, "values": {"plasma_frequency_eV": 2.39, "rms_fermi_velocity_1e5_m_per_s": 4.17, "resistivity_times_mean_free_path_1e-16_ohm_m2": 38.2, "lowest_plasma_frequency_eV": 1.47, "highest_plasma_frequency_eV": 3.0, "resistivity_times_mean_free_path_along_best_axis_1e-16_ohm_m2": 25.5, "resistivity_times_mean_free_path_along_worst_axis_1e-16_ohm_m2": 75.6}, "ground_state": {"method": "r²SCAN+rVV10", "program": "dft", "energy_above_hull_meV_per_atom": 18, "magnetic_order": "none"}, "notes_on_the_results": {"notes": ["The plasma frequency is 3.00 eV along b, 2.45 along a and 1.47 normal to the ab plane, with a root mean square of 2.39. On their own k-mesh, these sums have 0.38 states per eV and atom at the Fermi level.", "The resistivity times λ is 25.5 × 10⁻¹⁶ Ω m² along b, 38.4 along a and 75.6 normal to the ab plane, with a harmonic mean of 38.2."]}, "run_times": {"this_property": ["r²SCAN+rVV10 single point with band energies, 5 runs (8 atoms, 200 k-points): from 14 s (bands at 320 k-points) to 24 s (bands at 637 k-points) on 16 vCPUs (Intel Xeon), summing to 86 s.", "BoltzTraP2, band interpolation and Boltzmann transport, 3 runs (8 atoms, 3 bands): from 3 s (95 irreducible k-points) to 3 s (637 irreducible k-points) on 4 vCPUs (AMD EPYC), summing to 9 s.", "Together these used 24 vCPU-minutes."]}}